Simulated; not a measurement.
{"material": "P2₁/m ZrS₃(001) on Pbca HfO₂(011)", "family": "junctions of semiconductors and insulators", "design": {"substrate": "HfO2 Pbca", "film": "ZrS3", "fit": 1}, "method": "One abrupt interface between two stoichiometric slabs in vacuum, at 0 K, with the film strained to the substrate. Indices are on the axes of each space group's standard setting. Each crystal was relaxed beforehand in r²SCAN+rVV10 in VASP. The learned potential PET-MAD ranked its faces and endings, and with D3 chose the arrangement, and but for magnetic metals and some other magnets set the film's thinning and inner displacements and each slab's far face, which DFT holds as they are. r²SCAN+rVV10 in our DFT code (PAW, 480 eV, dipole correction) relaxed up to 6 Å on each side of the interface, and the same atoms of each slab alone, for up to three pairs of endings. The values are those of the pair with the highest work of separation less the cost of its two cuts, which is the potential's less what the bare slabs gain in DFT. Band edges are those of the unstrained bulk crystals in HSE06, plus any spin–orbit shift from r²SCAN in VASP, lined up by the atoms' potentials in each slab's middle, and followed to the interface along any field there.", "check_against_measurements": {"summary": "The valence offsets were compared with published measurements on 103 pairs, whatever face was measured, and the conduction offsets on 40, many of them derived from measured gaps. They were 0.91 and 0.93 eV off (root mean square). Half of the valence offsets were within 0.38 eV, but 19 missed by over 1 eV, and the worst by 3.9 eV. Sorted afterwards, those with a face that is said to be made neutral by a partly filled plane, or with a warning of a field, did no better than predicting no change, and those with a gap of over 6 eV were about 1.2 eV off. The work and the dipole are unchecked. About a fifth of the library was added after this comparison: most of its magnets, ordered alloys and semimetals, every crystal of over 24 atoms, and those with Pr, Nd or a noble gas.", "properties": {"valence offset": {"bar": "missed, with a mean error in a change of 0.92 eV, against a bar of 0.35 and 1.76 for predicting no change", "least_change_taken_as_resolved": "0.95 eV"}, "conduction offset": {"bar": "missed, with a mean error in a change of 0.70 eV, against a bar of 0.35 and 1.42 for predicting no change", "least_change_taken_as_resolved": "0.95 eV"}}}, "warnings": ["Nothing tests how far the two crystals would react in time, or whether this interface could be grown. Other faces, endings or oxygen contents can give very different values."], "substrate": {"formula": "HfO2", "space_group": "Pbca", "lattice_lengths_A": [5.037, 9.968, 5.214], "face": "(011)", "cells_in_the_ending": 1, "outer_planes_before_relaxing": "HfO, HfO₂ at 0.4 Å, O₃ at 0.8 Å, HfO at 1.2 Å", "on_the_relaxed_bare_face": "each element's outermost atom lies at a depth of 0.0 Å for O and 0.7 Å for Hf", "hse06_gap_eV": 6.01, "r2scan_rvv10_gap_without_spin_orbit_coupling_eV": 4.88, "spin_orbit_coupling_included": true, "bare_ionisation_energy_eV": 7.66, "bare_electron_affinity_eV": 1.65}, "film": {"formula": "ZrS3", "space_group": "P2_1/m", "lattice_lengths_A": [5.143, 3.637, 9.022], "face": "(001)", "cells_in_the_ending": 1, "outer_planes_before_relaxing": "S₂, Zr at 1.6 Å, S at 2.5 Å", "on_the_relaxed_bare_face": "each element's outermost atom lies at a depth of 0.0 Å for S and 1.5 Å for Zr", "note": "The lattice lengths are the unstrained crystal's, and the bare levels the strained film's.", "hse06_gap_eV": 1.97, "r2scan_rvv10_gap_without_spin_orbit_coupling_eV": 1.43, "spin_orbit_coupling_included": true, "bare_ionisation_energy_eV": 6.66, "bare_electron_affinity_eV": 4.7}, "fit": "3 cells of ZrS₃(001) on 1 of HfO₂(011), with [100] along [100], in 56.7 Å² and 168 atoms; the film is strained by +3.1% and −2.1% in the plane and −0.7% along its normal", "values": {"valence_offset_eV": 0.32, "conduction_offset_eV": -3.72, "work_of_separation_J_per_m2": 0.45, "shortest_distance_across_A": 2.85, "interface_dipole_eV": -0.68, "alignment": "straddling (type I), with the lower conduction edge in ZrS₃ and the higher valence edge in ZrS₃"}, "standard_errors": {}, "definitions": {"valence_offset_eV": "The film's valence edge less the substrate's.", "conduction_offset_eV": "The film's conduction edge less the substrate's.", "work_of_separation_J_per_m2": "The energy to part the interface into two relaxed slabs, with the film still strained.", "shortest_distance_across_A": "The shortest distance between an atom of the substrate and one of the film.", "interface_dipole_eV": "How far joining raises the film's levels against the substrate's, from where a common vacuum level puts them."}, "search": ["the learned potential PET-MAD, with D3's dispersion, relaxed 32 placings, and has a work of separation of 0.56 J/m² for this one", "HfO₂ ends, before relaxing and in one cell of its face, in HfO, HfO₂ at 0.4 Å, O₃ at 0.8 Å, HfO at 1.2 Å", "ZrS₃ ends, before relaxing and in one cell of its face, in S₂, Zr at 1.6 Å, S at 2.5 Å"], "other_endings": [], "bonding": "shortest distance across 2.85 Å (S–O, the film's atom first); contacts within 1.17 times their covalent radii and 0.7 Å of both atoms' shortest: S–Hf 3.5 per nm² at 2.96–2.98 Å", "structure": {"cell_A": [[5.037, 0.0, 0.0], [0.0, 11.249, 0.0], [0.0, 0.0, 57.6]], "symbols": "Hf O Hf O O O O O O Hf O Hf Hf O Hf O O O O O O Hf O Hf Hf O Hf O O O O O O Hf O Hf Hf O Hf O O O O O O Hf O Hf Hf O Hf O O O O O O Hf O Hf Hf O Hf O O O O O O Hf O Hf Hf O Hf O O O O O O Hf O Hf Hf O Hf O O O O O O Hf O Hf S S Zr S S Zr S S S S Zr S S Zr S S S S Zr S S Zr S S S S Zr S S Zr S S S S Zr S S Zr S S S S Zr S S Zr S S S S Zr S S Zr S S S S Zr S S Zr S S S S Zr S S Zr S S", "substrate_atoms": 96, "positions_from_the_learned_potential_A": [[4.28, 10.66, 7.63], [0.53, 0.67, 6.84], [1.38, 4.96, 7.54], [2.39, 6.56, 6.98], [2.56, 3.29, 7.63], [0.1, 3.3, 7.74], [2.68, 9.3, 7.92], [0.12, 8.84, 7.78], [4.64, 5.66, 8.19], [3.68, 7.47, 8.23], [3.07, 0.69, 8.55], [1.3, 1.78, 8.33], [3.85, 3.84, 9.22], [2.06, 5.07, 9.38], [1.35, 9.25, 9.52], [0.37, 11.08, 9.32], [0.03, 7.66, 9.99], [2.56, 7.58, 10.0], [0.06, 2.3, 10.08], [2.56, 2.43, 10.26], [3.1, 10.03, 10.51], [3.75, 0.72, 10.57], [4.47, 5.0, 10.85], [1.21, 6.14, 10.92], [3.83, 8.39, 11.6], [0.64, 9.46, 11.59], [1.23, 2.57, 11.92], [1.88, 4.49, 12.03], [2.51, 0.84, 12.23], [5.02, 0.79, 12.34], [2.51, 6.88, 12.45], [5.02, 6.82, 12.56], [4.37, 3.17, 12.78], [3.75, 5.11, 12.86], [3.18, 9.52, 13.16], [1.29, 10.56, 13.18], [3.75, 1.52, 13.92], [1.86, 2.56, 13.95], [1.29, 6.97, 14.25], [0.66, 8.91, 14.33], [0.01, 5.26, 14.54], [2.53, 5.2, 14.65], [0.01, 0.05, 14.76], [2.53, 11.24, 14.87], [3.18, 7.59, 15.09], [3.81, 9.52, 15.17], [4.37, 2.69, 15.47], [1.23, 3.73, 15.49], [3.81, 5.94, 16.23], [0.66, 6.98, 16.26], [1.23, 0.14, 16.56], [1.86, 2.08, 16.64], [2.51, 9.67, 16.85], [5.02, 9.62, 16.96], [2.51, 4.47, 17.07], [5.02, 4.41, 17.18], [4.37, 0.75, 17.4], [3.75, 2.69, 17.48], [3.18, 7.11, 17.78], [1.29, 8.15, 17.8], [3.75, 10.35, 18.54], [1.86, 0.14, 18.57], [1.29, 4.56, 18.87], [0.66, 6.49, 18.95], [0.01, 2.84, 19.16], [2.53, 2.78, 19.27], [0.01, 8.88, 19.38], [2.54, 8.8, 19.49], [3.16, 5.18, 19.69], [3.81, 7.1, 19.82], [4.4, 0.21, 20.11], [1.21, 1.28, 20.12], [3.82, 3.54, 20.83], [0.58, 4.65, 20.88], [1.28, 8.95, 21.18], [1.95, 10.88, 21.19], [2.49, 7.25, 21.49], [4.99, 7.33, 21.63], [2.48, 2.08, 21.69], [5.01, 2.01, 21.72], [4.67, 9.81, 22.39], [3.7, 0.38, 22.19], [3.01, 4.6, 22.36], [1.21, 5.8, 22.53], [3.73, 7.88, 23.37], [1.93, 8.96, 23.21], [1.35, 2.17, 23.44], [0.43, 4.01, 23.54], [4.91, 0.8, 23.92], [2.36, 0.35, 23.75], [4.96, 6.38, 23.99], [2.5, 6.34, 24.13], [2.7, 3.01, 24.63], [3.7, 4.68, 24.26], [4.41, 9.03, 24.85], [0.77, 10.26, 24.2], [4.37, 1.96, 50.75], [1.39, 1.95, 50.76], [0.37, 3.83, 49.22], [2.89, 3.83, 48.26], [0.37, 1.96, 47.38], [2.88, 1.96, 46.42], [1.85, 3.84, 44.9], [3.91, 3.83, 44.88], [0.48, 1.97, 41.86], [2.54, 1.95, 41.86], [1.51, 3.84, 40.33], [4.03, 3.83, 39.38], [1.51, 1.96, 38.48], [4.03, 1.96, 37.54], [2.99, 3.84, 36.01], [0.01, 3.83, 35.99], [1.62, 1.97, 32.98], [3.68, 1.95, 32.97], [2.65, 3.84, 31.44], [0.12, 3.8, 30.48], [2.66, 1.96, 29.57], [0.15, 1.97, 28.62], [4.22, 3.97, 27.02], [1.24, 3.86, 27.21], [4.37, 5.71, 50.75], [1.39, 5.7, 50.76], [0.37, 7.58, 49.22], [2.89, 7.58, 48.26], [0.37, 5.71, 47.38], [2.88, 5.71, 46.42], [1.85, 7.59, 44.9], [3.91, 7.58, 44.88], [0.48, 5.72, 41.86], [2.54, 5.7, 41.86], [1.51, 7.59, 40.33], [4.03, 7.58, 39.38], [1.51, 5.71, 38.48], [4.03, 5.71, 37.54], [2.99, 7.59, 36.01], [0.01, 7.58, 35.99], [1.62, 5.72, 32.98], [3.68, 5.7, 32.97], [2.65, 7.59, 31.44], [0.14, 7.61, 30.52], [2.67, 5.71, 29.62], [0.17, 5.74, 28.71], [4.08, 7.53, 27.24], [1.1, 7.57, 27.07], [4.37, 9.46, 50.75], [1.39, 9.45, 50.76], [0.37, 0.08, 49.22], [2.89, 0.08, 48.26], [0.37, 9.46, 47.38], [2.88, 9.46, 46.42], [1.85, 0.09, 44.9], [3.91, 0.08, 44.88], [0.48, 9.47, 41.86], [2.54, 9.45, 41.86], [1.51, 0.09, 40.33], [4.03, 0.08, 39.38], [1.51, 9.46, 38.48], [4.03, 9.46, 37.54], [2.99, 0.09, 36.01], [0.01, 0.08, 35.99], [1.62, 9.47, 32.98], [3.68, 9.45, 32.97], [2.65, 0.09, 31.44], [0.15, 0.1, 30.45], [2.65, 9.46, 29.6], [0.11, 9.43, 28.64], [4.07, 0.12, 27.19], [1.08, 11.21, 26.91]], "relaxed_positions_A": [[4.28, 10.66, 7.63], [0.53, 0.67, 6.84], [1.38, 4.96, 7.54], [2.39, 6.56, 6.98], [2.56, 3.29, 7.63], [0.1, 3.3, 7.74], [2.68, 9.3, 7.92], [0.12, 8.84, 7.78], [4.64, 5.66, 8.19], [3.68, 7.47, 8.23], [3.07, 0.69, 8.55], [1.3, 1.78, 8.33], [3.85, 3.84, 9.22], [2.06, 5.07, 9.38], [1.35, 9.25, 9.52], [0.37, 11.08, 9.32], [0.03, 7.66, 9.99], [2.56, 7.58, 10.0], [0.06, 2.3, 10.08], [2.56, 2.43, 10.26], [3.1, 10.03, 10.51], [3.75, 0.72, 10.57], [4.47, 5.0, 10.85], [1.21, 6.14, 10.92], [3.83, 8.39, 11.6], [0.64, 9.46, 11.59], [1.23, 2.57, 11.92], [1.88, 4.49, 12.03], [2.51, 0.84, 12.23], [5.02, 0.79, 12.34], [2.51, 6.88, 12.45], [5.02, 6.82, 12.56], [4.37, 3.17, 12.78], [3.75, 5.11, 12.86], [3.18, 9.52, 13.16], [1.29, 10.56, 13.18], [3.75, 1.52, 13.92], [1.86, 2.56, 13.95], [1.29, 6.97, 14.25], [0.66, 8.91, 14.33], [0.01, 5.26, 14.54], [2.53, 5.2, 14.65], [0.01, 0.05, 14.76], [2.53, 11.24, 14.87], [3.18, 7.59, 15.09], [3.81, 9.52, 15.17], [4.37, 2.69, 15.47], [1.23, 3.73, 15.49], [3.81, 5.94, 16.23], [0.66, 6.98, 16.26], [1.23, 0.14, 16.56], [1.86, 2.08, 16.64], [2.51, 9.67, 16.85], [5.02, 9.62, 16.96], [2.51, 4.47, 17.07], [5.02, 4.41, 17.18], [4.37, 0.75, 17.4], [3.75, 2.69, 17.48], [3.18, 7.11, 17.78], [1.29, 8.15, 17.8], [3.75, 10.35, 18.54], [1.86, 0.14, 18.57], [1.29, 4.56, 18.87], [0.66, 6.49, 18.95], [0.01, 2.84, 19.16], [2.53, 2.78, 19.27], [0.01, 8.88, 19.38], [2.55, 8.81, 19.49], [3.16, 5.17, 19.69], [3.81, 7.09, 19.81], [4.39, 0.21, 20.12], [1.21, 1.28, 20.11], [3.82, 3.54, 20.82], [0.57, 4.65, 20.88], [1.28, 8.94, 21.16], [1.93, 10.88, 21.2], [2.49, 7.23, 21.48], [4.98, 7.34, 21.64], [2.48, 2.08, 21.69], [5.01, 2.01, 21.73], [4.67, 9.82, 22.39], [3.69, 0.4, 22.18], [2.98, 4.59, 22.36], [1.19, 5.81, 22.52], [3.73, 7.88, 23.37], [1.94, 8.96, 23.19], [1.34, 2.18, 23.44], [0.39, 4.0, 23.53], [4.89, 0.81, 23.93], [2.34, 0.36, 23.75], [4.94, 6.38, 24.0], [2.48, 6.35, 24.12], [2.64, 3.05, 24.68], [3.67, 4.68, 24.23], [4.44, 9.03, 24.86], [0.76, 10.27, 24.14], [4.39, 1.96, 50.78], [1.42, 1.95, 50.79], [0.4, 3.83, 49.25], [2.91, 3.83, 48.29], [0.39, 1.95, 47.41], [2.91, 1.95, 46.45], [1.88, 3.84, 44.93], [3.94, 3.82, 44.91], [0.51, 1.97, 41.89], [2.57, 1.95, 41.89], [1.54, 3.83, 40.36], [4.06, 3.83, 39.41], [1.54, 1.96, 38.51], [4.05, 1.95, 37.57], [3.02, 3.84, 36.04], [0.04, 3.82, 36.03], [1.65, 1.97, 33.01], [3.71, 1.95, 33.01], [2.68, 3.83, 31.47], [0.15, 3.8, 30.53], [2.68, 1.95, 29.61], [0.17, 1.96, 28.66], [4.3, 3.92, 27.02], [1.31, 3.86, 27.29], [4.39, 5.71, 50.78], [1.42, 5.7, 50.79], [0.4, 7.58, 49.25], [2.91, 7.58, 48.29], [0.39, 5.7, 47.41], [2.91, 5.7, 46.45], [1.88, 7.59, 44.93], [3.94, 7.57, 44.91], [0.51, 5.72, 41.89], [2.57, 5.7, 41.89], [1.54, 7.58, 40.36], [4.06, 7.58, 39.41], [1.54, 5.7, 38.51], [4.05, 5.7, 37.57], [3.02, 7.59, 36.04], [0.04, 7.57, 36.03], [1.65, 5.72, 33.01], [3.71, 5.7, 33.01], [2.68, 7.58, 31.47], [0.17, 7.6, 30.55], [2.7, 5.71, 29.65], [0.19, 5.73, 28.72], [4.1, 7.52, 27.26], [1.11, 7.57, 27.07], [4.39, 9.46, 50.78], [1.42, 9.44, 50.79], [0.4, 0.08, 49.25], [2.91, 0.08, 48.29], [0.39, 9.45, 47.41], [2.91, 9.45, 46.45], [1.88, 0.09, 44.93], [3.94, 0.07, 44.91], [0.51, 9.47, 41.89], [2.57, 9.45, 41.89], [1.54, 0.08, 40.36], [4.06, 0.08, 39.41], [1.54, 9.45, 38.51], [4.05, 9.45, 37.57], [3.02, 0.09, 36.04], [0.04, 0.07, 36.03], [1.65, 9.47, 33.01], [3.71, 9.45, 33.01], [2.68, 0.08, 31.47], [0.18, 0.09, 30.5], [2.66, 9.45, 29.62], [0.13, 9.42, 28.65], [4.06, 0.11, 27.24], [1.08, 11.25, 26.94]], "largest_force_eV_per_A": 0.059}, "run_times": ["structure search with the learned potential PET-MAD and D3 (168 atoms): 475 s on 16 vCPUs (AMD EPYC).", "r²SCAN+rVV10 potentials and edges of a bulk crystal in our DFT code, 2 runs (8 to 24 atoms): 8 to 12 s each on 16 vCPUs (AMD EPYC, Intel Xeon).", "HSE06 band edges of a bulk crystal in our DFT code (24 atoms): 25 s on 60 vCPUs (AMD EPYC).", "HSE06 band edges of a bulk crystal in our DFT code (8 atoms): 9 s on 16 vCPUs (AMD EPYC).", "r²SCAN+rVV10 relaxation of a slab in our DFT code, 3 runs (72 to 168 atoms): 89 to 952 s each on 16 vCPUs (Intel Xeon).", "r²SCAN+rVV10 single point of a slab in our DFT code, 3 runs (72 to 168 atoms): 34 to 232 s each on 16 vCPUs (Intel Xeon)."]}